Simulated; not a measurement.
{"series": "Local modes of N_O–Y_Zr in monoclinic ZrO₂, by charge", "what_changes": "the charge", "about": "These values are gathered from the members' own records, and the series may have further members that aren't given here. A pair of members is compared in the methods that have both. The methods disagree on it if two put it in opposite orders, each by more than any stated margin, and it's otherwise too close to tell if one is within that margin. Signs are counted likewise. A percentage is null where the mean size is within the margin. Agreement between methods doesn't show that they're right.", "quantities": [{"quantity": "the harmonic wavenumber of the highest local vibrational mode of the defect's light atoms and their neighbours, in cm⁻¹", "methods_and_checks": ["Plane-wave PAW DFT in VASP, by finite displacements, in cells of 64 to 224 sites. Each method relaxes the defect itself, on one fixed lattice. A mode counts as local only outside the host's phonon bands, so a defect with none may still vibrate faster than one whose mode lies in a gap between them. Another method's value is for the mode that is highest in r²SCAN, though it may not be that method's own highest. It's r²SCAN's value times their ratio, which may be from a smaller cell or fewer k-points. A small v is a vacancy. For modes of heavier atoms, r²SCAN passed a check against 45 measured lines in semiconductors, with none in an oxide. It found no mode for one. Its harmonic values of the rest were 2.0% off on average and 9% at worst, and its changes between defects in one host were 8% off, with the right sign in 269 of the 270 that were over 3%. HSE06 was about 2% off, and PBEsol and RPBE 3 to 4% too low."], "members": [{"member": "+1", "note": "In r²SCAN it lies 22% above the host's phonon bands. The light atom with the largest share is N (54%), which is nearest to O at 1.39 Å and Zr at 2.17 Å.", "r²SCAN": 986.0, "HSE06": 1058.0, "PBEsol": 1005.0, "RPBE": 970.0}, {"member": "+3", "note": "In r²SCAN it lies 39% above the host's phonon bands. The light atom with the largest share is N (61%), which is nearest to O at 1.35 Å and O at 1.37 Å.", "r²SCAN": 1122.0, "HSE06": 1195.0, "PBEsol": 1103.0, "RPBE": 1089.0}, {"member": "+4", "note": "In r²SCAN it lies 66% above the host's phonon bands. The light atom with the largest share is N (56%), which is nearest to O at 1.25 Å and O at 1.27 Å. Its form may be metastable in r²SCAN.", "r²SCAN": 1339.0, "HSE06": 1464.0, "PBEsol": 1322.0, "RPBE": 1296.0}], "agreement": {"margin": 10.0, "all methods": {"on_each_member's_sign": {"agree": 3, "disagree": 0}, "on_each_pair's_order": {"agree": 3, "disagree": 0}}, "HSE06 against r²SCAN": {"on_each_member's_sign": {"agree": 3, "disagree": 0}, "on_each_pair's_order": {"agree": 3, "disagree": 0}, "mean_difference": 90.0, "mean_absolute_difference_as_percent_of_the_mean_size": 7.8, "mean_absolute_difference_in_changes_between_members_as_percent_of_their_mean_size": 15.0}, "PBEsol against r²SCAN": {"on_each_member's_sign": {"agree": 3, "disagree": 0}, "on_each_pair's_order": {"agree": 3, "disagree": 0}, "mean_difference": -5.67, "mean_absolute_difference_as_percent_of_the_mean_size": 1.6, "mean_absolute_difference_in_changes_between_members_as_percent_of_their_mean_size": 10.8}, "RPBE against r²SCAN": {"on_each_member's_sign": {"agree": 3, "disagree": 0}, "on_each_pair's_order": {"agree": 3, "disagree": 0}, "mean_difference": -30.7, "mean_absolute_difference_as_percent_of_the_mean_size": 2.7, "mean_absolute_difference_in_changes_between_members_as_percent_of_their_mean_size": 7.6}}}]}